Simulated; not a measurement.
{"material": "Fd-3m ZnRh₂O₄(100) on Cmcm SnSe(010)", "family": "junctions of semiconductors and insulators", "design": {"substrate": "SnSe Cmcm", "film": "ZnRh2O4", "fit": 1}, "method": "One abrupt interface between two stoichiometric slabs in vacuum, at 0 K, with the film strained to the substrate. Indices are on the axes of each space group's standard setting. Each crystal was relaxed beforehand in r²SCAN+rVV10 in VASP. The learned potential PET-MAD ranked its faces and endings, and with D3 chose the arrangement, and but for magnetic metals and some other magnets set the film's thinning and inner displacements and each slab's far face, which DFT holds as they are. r²SCAN+rVV10 in our DFT code (PAW, 480 eV, dipole correction) relaxed up to 6 Å on each side of the interface, and the same atoms of each slab alone, for up to three pairs of endings. The values are those of the pair with the highest work of separation less the cost of its two cuts, which is the potential's less what the bare slabs gain in DFT. Band edges are those of the unstrained bulk crystals in HSE06, plus any spin–orbit shift from r²SCAN in VASP, lined up by the atoms' potentials in each slab's middle, and followed to the interface along any field there.", "check_against_measurements": {"summary": "The valence offsets were compared with published measurements on 103 pairs, whatever face was measured, and the conduction offsets on 40, many of them derived from measured gaps. They were 0.91 and 0.93 eV off (root mean square). Half of the valence offsets were within 0.38 eV, but 19 missed by over 1 eV, and the worst by 3.9 eV. Sorted afterwards, those with a face that is said to be made neutral by a partly filled plane, or with a warning of a field, did no better than predicting no change, and those with a gap of over 6 eV were about 1.2 eV off. The work and the dipole are unchecked. About a fifth of the library was added after this comparison: most of its magnets, ordered alloys and semimetals, every crystal of over 24 atoms, and those with Pr, Nd or a noble gas.", "properties": {"valence offset": {"bar": "missed, with a mean error in a change of 0.92 eV, against a bar of 0.35 and 1.76 for predicting no change", "least_change_taken_as_resolved": "0.95 eV"}, "conduction offset": {"bar": "missed, with a mean error in a change of 0.70 eV, against a bar of 0.35 and 1.42 for predicting no change", "least_change_taken_as_resolved": "0.95 eV"}}}, "known_limit": "Our DFT code often warns that a k-mesh, which is shifted off Γ, lacks the crystal's symmetry. For 107 bulk crystals with that warning, the HSE06 gaps were within 0.1 eV of VASP's. Its effect on the slabs is untested.", "warnings": ["Nothing tests how far the two crystals would react in time, or whether this interface could be grown. Other faces, endings or oxygen contents can give very different values."], "caution": "Some of these results are doubtful; see the notes after them.", "substrate": {"formula": "SnSe", "space_group": "Cmcm", "lattice_lengths_A": [4.255, 11.738, 4.228], "face": "(010)", "cells_in_the_ending": 1, "outer_planes_before_relaxing": "SnSe, SnSe at 2.8 Å", "on_the_relaxed_bare_face": "each element's outermost atom lies at a depth of 0.0 Å for Sn and 0.3 Å for Se", "hse06_gap_eV": 0.49, "r2scan_rvv10_gap_without_spin_orbit_coupling_eV": 0.32, "spin_orbit_coupling_included": true, "bare_ionisation_energy_eV": 4.4, "bare_electron_affinity_eV": 3.92}, "film": {"formula": "ZnRh2O4", "space_group": "Fd-3m", "lattice_lengths_A": [8.506, 8.506, 8.506], "face": "(100)", "cells_in_the_ending": 1, "outer_planes_before_relaxing": "RhO₂, Zn at 1.1 Å, Rh₂O₄ at 2.2 Å (the cut goes through a plane of Rh₂O₄, and leaves it partly filled, with RhO₂)", "on_the_relaxed_bare_face": "each element's outermost atom lies at a depth of 0.0 Å for O, 0.3 Å for Rh and 1.4 Å for Zn", "note": "The lattice lengths are the unstrained crystal's, and the bare levels the strained film's.", "hse06_gap_eV": 2.93, "r2scan_rvv10_gap_without_spin_orbit_coupling_eV": 1.38, "spin_orbit_coupling_included": true, "bare_ionisation_energy_eV": 6.66, "bare_electron_affinity_eV": 3.72}, "fit": "1 cell of ZnRh₂O₄(100) on 2 of SnSe(010), with [01-1] along [101], in 36.0 Å² and 109 atoms; the film is strained by +0.1% and −0.6% in the plane and +0.3% along its normal", "values": {"valence_offset_eV": -1.51, "conduction_offset_eV": 0.94, "work_of_separation_J_per_m2": 1.64, "shortest_distance_across_A": 2.04, "interface_dipole_eV": 0.75, "alignment": "straddling (type I), with the lower conduction edge in SnSe and the higher valence edge in SnSe"}, "standard_errors": {}, "definitions": {"valence_offset_eV": "The film's valence edge less the substrate's.", "conduction_offset_eV": "The film's conduction edge less the substrate's.", "work_of_separation_J_per_m2": "The energy to part the interface into two relaxed slabs, with the film still strained.", "shortest_distance_across_A": "The shortest distance between an atom of the substrate and one of the film.", "interface_dipole_eV": "How far joining raises the film's levels against the substrate's, from where a common vacuum level puts them."}, "search": ["the learned potential PET-MAD, with D3's dispersion, relaxed 32 placings, and has a work of separation of 1.63 J/m² for this one", "SnSe ends, before relaxing and in one cell of its face, in SnSe, SnSe at 2.8 Å", "ZnRh₂O₄ ends, before relaxing and in one cell of its face, in RhO₂, Zn at 1.1 Å, Rh₂O₄ at 2.2 Å (the cut goes through a plane of Rh₂O₄, and leaves it partly filled, with RhO₂)"], "other_endings": [], "bonding": "shortest distance across 2.04 Å (O–Sn, the film's atom first); contacts within 1.17 times their covalent radii and 0.7 Å of both atoms' shortest: O–Sn 8.3 per nm² at 2.04–2.22 Å, Rh–Se 2.8 per nm² at 2.41 Å, Rh–Sn 2.8 per nm² at 2.84 Å, Zn–Sn 2.8 per nm² at 2.88 Å", "structure": {"cell_A": [[4.228, 4.255, 0.0], [-4.228, 4.255, 0.0], [0.0, 0.0, 60.48]], "symbols": "Sn Se Se Sn Sn Se Se Sn Sn Se Se Sn Sn Se Se Sn Sn Se Se Sn Sn Se Se Sn Sn Se Se Sn Sn Se Se Sn O Rh O Zn O O Rh Rh O O Zn O O Rh Rh O O Zn O O Rh Rh O O Zn O O Rh Rh O O Zn O O Rh Rh O O Zn O O Rh Rh O O Zn O O Rh Rh O O Zn O O Rh Rh O O Zn O O Rh Rh O O Zn O O Rh Rh O O Zn O Rh O", "substrate_atoms": 32, "positions_from_the_learned_potential_A": [[-3.31, 4.09, 7.21], [-1.04, 6.31, 7.46], [-3.16, 4.18, 9.92], [-1.21, 6.19, 10.16], [1.06, 2.13, 13.15], [-1.06, 4.26, 13.4], [1.06, 2.13, 15.86], [-1.06, 4.26, 16.1], [-3.17, 4.26, 19.02], [-1.06, 6.38, 19.27], [-3.17, 4.26, 21.73], [-1.06, 6.38, 21.97], [-0.52, 4.58, 24.93], [1.3, 6.49, 25.24], [-0.71, 3.96, 27.61], [-2.97, 5.16, 28.08], [0.92, 4.09, 7.21], [-1.04, 2.06, 7.46], [1.07, 4.18, 9.92], [-1.21, 1.94, 10.16], [1.06, 6.38, 13.15], [3.17, 4.26, 13.4], [1.06, 6.38, 15.86], [3.17, 4.26, 16.1], [1.06, 4.26, 19.02], [-1.06, 2.13, 19.27], [1.06, 4.26, 21.73], [-1.06, 2.13, 21.97], [3.85, 4.19, 24.69], [1.4, 1.94, 25.52], [3.1, 4.29, 27.47], [1.15, 4.81, 29.44], [1.5, 4.54, 53.27], [1.39, 6.34, 52.92], [-3.16, 3.88, 52.81], [1.86, 3.46, 51.82], [-1.17, 4.19, 50.9], [1.12, 6.5, 50.93], [-3.16, 4.3, 50.94], [-1.12, 2.2, 50.89], [3.24, 4.41, 50.78], [0.95, 2.1, 50.84], [-0.09, 5.31, 49.8], [-0.93, 2.12, 48.83], [-3.22, 4.44, 48.84], [1.09, 2.22, 48.77], [3.21, 4.35, 48.76], [-1.11, 6.57, 48.67], [1.16, 4.26, 48.67], [-2.09, 3.29, 47.7], [3.13, 4.27, 46.72], [1.17, 2.3, 46.72], [1.09, 4.35, 46.63], [-1.02, 6.48, 46.63], [-0.94, 4.43, 46.55], [1.02, 6.39, 46.55], [0.04, 1.15, 45.57], [-0.95, 6.39, 44.59], [1.02, 4.43, 44.59], [1.09, 6.47, 44.5], [-1.02, 4.35, 44.5], [-1.09, 2.3, 44.41], [-3.06, 4.26, 44.41], [2.15, 3.28, 43.43], [-1.1, 4.27, 42.46], [1.17, 6.56, 42.45], [-3.13, 4.35, 42.37], [-1.02, 2.22, 42.37], [3.28, 4.43, 42.28], [1.02, 2.14, 42.28], [0.04, 5.41, 41.3], [-0.95, 2.13, 40.32], [-3.2, 4.43, 40.32], [1.09, 2.22, 40.23], [3.21, 4.35, 40.23], [-1.09, 6.56, 40.15], [1.17, 4.26, 40.14], [-2.08, 3.28, 39.17], [3.13, 4.27, 38.19], [1.17, 2.3, 38.19], [1.09, 4.35, 38.1], [-1.02, 6.48, 38.1], [-0.94, 4.43, 38.01], [1.02, 6.39, 38.01], [0.04, 1.15, 37.03], [-0.95, 6.39, 36.05], [1.02, 4.43, 36.06], [1.09, 6.47, 35.97], [-1.02, 4.35, 35.97], [-1.09, 2.3, 35.88], [-3.06, 4.26, 35.88], [2.14, 3.28, 34.9], [-1.1, 4.26, 33.92], [1.18, 6.56, 33.92], [-3.14, 4.35, 33.85], [-1.01, 2.22, 33.83], [3.28, 4.45, 33.76], [1.03, 2.13, 33.68], [0.05, 5.38, 32.79], [-0.91, 2.08, 31.77], [-3.23, 4.39, 31.86], [1.14, 2.16, 31.62], [3.21, 4.25, 31.7], [-1.03, 6.51, 31.53], [1.14, 4.19, 31.62], [-2.17, 3.12, 30.83], [1.32, 2.4, 29.54], [-0.89, 7.21, 29.47], [-3.2, 3.53, 29.33]], "relaxed_positions_A": [[-3.31, 4.09, 7.21], [-1.04, 6.31, 7.46], [-3.16, 4.18, 9.92], [-1.21, 6.19, 10.16], [1.06, 2.13, 13.15], [-1.06, 4.26, 13.4], [1.06, 2.13, 15.86], [-1.06, 4.26, 16.1], [-3.17, 4.26, 19.02], [-1.06, 6.38, 19.27], [-3.17, 4.26, 21.73], [-1.06, 6.38, 21.97], [-0.49, 4.56, 25.01], [1.35, 6.5, 25.16], [-0.67, 4.07, 27.72], [-3.01, 5.21, 28.06], [0.92, 4.09, 7.21], [-1.04, 2.06, 7.46], [1.07, 4.18, 9.92], [-1.21, 1.94, 10.16], [1.06, 6.38, 13.15], [3.17, 4.26, 13.4], [1.06, 6.38, 15.86], [3.17, 4.26, 16.1], [1.06, 4.26, 19.02], [-1.06, 2.13, 19.27], [1.06, 4.26, 21.73], [-1.06, 2.13, 21.97], [3.85, 4.17, 24.71], [1.37, 1.95, 25.55], [3.05, 4.35, 27.46], [1.24, 4.9, 29.52], [1.49, 4.52, 53.24], [1.39, 6.32, 52.89], [-3.17, 3.87, 52.78], [1.85, 3.44, 51.79], [-1.18, 4.17, 50.87], [1.12, 6.49, 50.91], [-3.17, 4.28, 50.91], [-1.13, 2.19, 50.87], [3.23, 4.39, 50.76], [0.94, 2.08, 50.82], [-0.1, 5.3, 49.78], [-0.94, 2.1, 48.8], [-3.22, 4.43, 48.81], [1.08, 2.2, 48.74], [3.2, 4.33, 48.73], [-1.11, 6.55, 48.65], [1.16, 4.24, 48.65], [-2.09, 3.28, 47.68], [3.12, 4.25, 46.7], [1.16, 2.28, 46.7], [1.09, 4.33, 46.61], [-1.03, 6.46, 46.61], [-0.95, 4.41, 46.52], [1.01, 6.38, 46.52], [0.03, 1.14, 45.54], [-0.96, 6.37, 44.56], [1.02, 4.42, 44.56], [1.09, 6.46, 44.48], [-1.03, 4.33, 44.47], [-1.1, 2.29, 44.39], [-3.07, 4.24, 44.39], [2.15, 3.27, 43.41], [-1.1, 4.25, 42.43], [1.16, 6.54, 42.43], [-3.14, 4.33, 42.34], [-1.03, 2.2, 42.34], [3.28, 4.41, 42.25], [1.01, 2.12, 42.25], [0.03, 5.39, 41.28], [-0.96, 2.11, 40.3], [-3.21, 4.42, 40.3], [1.09, 2.2, 40.21], [3.2, 4.33, 40.21], [-1.1, 6.54, 40.12], [1.16, 4.24, 40.12], [-2.08, 3.27, 39.14], [3.12, 4.25, 38.16], [1.16, 2.28, 38.16], [1.09, 4.33, 38.07], [-1.03, 6.46, 38.08], [-0.95, 4.41, 37.99], [1.01, 6.38, 37.99], [0.03, 1.14, 37.01], [-0.96, 6.37, 36.03], [1.02, 4.42, 36.03], [1.09, 6.46, 35.94], [-1.03, 4.33, 35.94], [-1.1, 2.29, 35.85], [-3.07, 4.24, 35.85], [2.14, 3.26, 34.87], [-1.11, 4.24, 33.9], [1.16, 6.54, 33.9], [-3.15, 4.33, 33.82], [-1.02, 2.2, 33.8], [3.27, 4.43, 33.73], [1.02, 2.11, 33.67], [0.04, 5.36, 32.76], [-0.92, 2.08, 31.75], [-3.21, 4.36, 31.83], [1.14, 2.14, 31.61], [3.21, 4.24, 31.65], [-1.04, 6.49, 31.5], [1.13, 4.16, 31.61], [-2.17, 3.11, 30.76], [1.3, 2.36, 29.55], [-0.92, 7.21, 29.41], [-3.24, 3.59, 29.28]], "largest_force_eV_per_A": 0.04}, "notes_on_the_results": {"warnings": ["Alone, the slab of ZnRh₂O₄ has states deep in its gap, as a face that isn't fully reconstructed does. Its bare levels, the dipole and the work may therefore be far from a real surface's, and so may the line-up where the crystals hardly bond.", "The joined cell has rearranged, moving an atom of Se in SnSe by 3.2 Å and an atom of O in ZnRh₂O₄ by 1.5 Å, and another search could end elsewhere.", "The crystals have begun to react or mix, and the values include that. These atoms have lost at least half of their shortest bonds to their own crystal, and are bonded to the other: 1 Sn of SnSe (from Se to O)."]}, "run_times": ["structure search with the learned potential PET-MAD and D3 (109 atoms): 171 s on 16 vCPUs (AMD EPYC).", "r²SCAN+rVV10 potentials and edges of a bulk crystal in our DFT code, 2 runs (4 to 14 atoms): 6 to 10 s each on 16 vCPUs (AMD EPYC).", "HSE06 band edges of a bulk crystal in our DFT code, 2 runs (4 to 14 atoms): 9 to 31 s each on 16 vCPUs (AMD EPYC, Intel Xeon).", "r²SCAN+rVV10 relaxation of a slab in our DFT code, 3 runs (32 to 109 atoms): 67 to 1,107 s each on 16 vCPUs (Intel Xeon).", "r²SCAN+rVV10 single point of a slab in our DFT code, 3 runs (32 to 109 atoms): 50 to 520 s each on 16 vCPUs (Intel Xeon)."]}